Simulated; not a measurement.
{"material": "R3c LiTaO₃(11-20) on Fm-3m MgS(100)", "family": "junctions of semiconductors and insulators", "design": {"substrate": "MgS", "film": "LiTaO3", "fit": 1}, "method": "One abrupt interface between two stoichiometric slabs in vacuum, at 0 K, with the film strained to the substrate. Indices are on the axes of each space group's standard setting. Each crystal was relaxed beforehand in r²SCAN+rVV10 in VASP. The learned potential PET-MAD ranked its faces and endings, and with D3 chose the arrangement, and but for magnetic metals and some other magnets set the film's thinning and inner displacements and each slab's far face, which DFT holds as they are. r²SCAN+rVV10 in our DFT code (PAW, 480 eV, dipole correction) relaxed up to 6 Å on each side of the interface, and the same atoms of each slab alone, for up to three pairs of endings. The values are those of the pair with the highest work of separation less the cost of its two cuts, which is the potential's less what the bare slabs gain in DFT. Band edges are those of the unstrained bulk crystals in HSE06, plus any spin–orbit shift from r²SCAN in VASP, lined up by the atoms' potentials in each slab's middle, and followed to the interface along any field there.", "check_against_measurements": {"summary": "The valence offsets were compared with published measurements on 103 pairs, whatever face was measured, and the conduction offsets on 40, many of them derived from measured gaps. They were 0.91 and 0.93 eV off (root mean square). Half of the valence offsets were within 0.38 eV, but 19 missed by over 1 eV, and the worst by 3.9 eV. Sorted afterwards, those with a face that is said to be made neutral by a partly filled plane, or with a warning of a field, did no better than predicting no change, and those with a gap of over 6 eV were about 1.2 eV off. The work and the dipole are unchecked. About a fifth of the library was added after this comparison: most of its magnets, ordered alloys and semimetals, every crystal of over 24 atoms, and those with Pr, Nd or a noble gas.", "properties": {"valence offset": {"bar": "missed, with a mean error in a change of 0.92 eV, against a bar of 0.35 and 1.76 for predicting no change", "least_change_taken_as_resolved": "0.95 eV"}, "conduction offset": {"bar": "missed, with a mean error in a change of 0.70 eV, against a bar of 0.35 and 1.42 for predicting no change", "least_change_taken_as_resolved": "0.95 eV"}}}, "known_limit": "Our DFT code often warns that a k-mesh, which is shifted off Γ, lacks the crystal's symmetry. For 107 bulk crystals with that warning, the HSE06 gaps were within 0.1 eV of VASP's. Its effect on the slabs is untested.", "warnings": ["Nothing tests how far the two crystals would react in time, or whether this interface could be grown. Other faces, endings or oxygen contents can give very different values."], "caution": "Some of these results are doubtful; see the notes after them.", "substrate": {"formula": "MgS", "space_group": "Fm-3m", "lattice_lengths_A": [5.18, 5.18, 5.18], "face": "(100)", "cells_in_the_ending": 1, "outer_planes_before_relaxing": "MgS, MgS at 2.6 Å", "on_the_relaxed_bare_face": "each element's outermost atom lies at a depth of 0.0 Å for S and 0.2 Å for Mg", "hse06_gap_eV": 3.83, "r2scan_rvv10_gap_without_spin_orbit_coupling_eV": 3.46, "spin_orbit_coupling_included": false, "bare_ionisation_energy_eV": 6.0, "bare_electron_affinity_eV": 2.16}, "film": {"formula": "LiTaO3", "space_group": "R3c", "lattice_lengths_A": [5.113, 5.113, 13.757], "face": "(11-20)", "cells_in_the_ending": 1, "outer_planes_before_relaxing": "O, O at 0.7 Å, O at 1.0 Å, Li₂Ta₂ at 1.6 Å (the cut goes through a plane of O₃, and leaves it partly filled, with O)", "on_the_relaxed_bare_face": "each element's outermost atom lies at a depth of 0.0 Å for O, 0.7 Å for Li and 1.0 Å for Ta", "note": "The lattice lengths are the unstrained crystal's, and the bare levels the strained film's.", "hse06_gap_eV": 5.24, "r2scan_rvv10_gap_without_spin_orbit_coupling_eV": 4.32, "spin_orbit_coupling_included": true, "bare_ionisation_energy_eV": 8.41, "bare_electron_affinity_eV": 3.16}, "fit": "2 cells of LiTaO₃(11-20) on 6 of MgS(100), with [2-201] along [011], in 80.5 Å² and 244 atoms; the film is strained by +4.3% and −5.0% in the plane and +0.8% along its normal", "values": {"valence_offset_eV": -3.04, "conduction_offset_eV": -1.63, "work_of_separation_J_per_m2": 0.77, "shortest_distance_across_A": 2.0, "interface_dipole_eV": -0.63, "alignment": "staggered (type II), with the lower conduction edge in LiTaO₃ and the higher valence edge in MgS"}, "standard_errors": {"work_of_separation_J_per_m2": 0.03, "valence_offset_eV": 0.38, "conduction_offset_eV": 0.38, "interface_dipole_eV": 0.23, "shortest_distance_across_A": 0.01}, "definitions": {"valence_offset_eV": "The film's valence edge less the substrate's.", "conduction_offset_eV": "The film's conduction edge less the substrate's.", "work_of_separation_J_per_m2": "The energy to part the interface into two relaxed slabs, with the film still strained.", "shortest_distance_across_A": "The shortest distance between an atom of the substrate and one of the film.", "interface_dipole_eV": "How far joining raises the film's levels against the substrate's, from where a common vacuum level puts them.", "standard_errors": "Rough allowances for tied endings, a field in a slab, charge in r²SCAN's bands or a semimetal's gap on the k-mesh. They aren't statistical, and leave out the method's own error."}, "search": ["the learned potential PET-MAD, with D3's dispersion, relaxed 32 placings of 2 pairs of endings, and has a work of separation of 0.83 J/m² for this one", "MgS ends, before relaxing and in one cell of its face, in MgS, MgS at 2.6 Å", "LiTaO₃ ends, before relaxing and in one cell of its face, in O, O at 0.7 Å, O at 1.0 Å, Li₂Ta₂ at 1.6 Å (the cut goes through a plane of O₃, and leaves it partly filled, with O)"], "other_endings": ["in the same DFT with LiTaO₃ ending in O₂, O at 0.3 Å, Li₂Ta₂ at 1.0 Å, O₂ at 1.8 Å, which ranks 0.04 J/m² behind: valence offset −2.28 eV, conduction offset −0.87 eV, dipole −0.16 eV and work of separation 0.83 J/m², with a bare ionisation energy of 8.12 eV for LiTaO₃ and O–Mg nearest across (its joined cell's furthest atom, of O, moved 1.62 Å; less sure, for a rearranged joined cell and the start of a reaction or of mixing)", "another pair of endings ties with the first, in this ranking or in the potential's alone, so its values could have come first"], "bonding": "shortest distance across 2.00 Å (O–Mg, the film's atom first); contacts within 1.17 times their covalent radii and 0.7 Å of both atoms' shortest: O–Mg 5.0 per nm² at 2.00–2.35 Å, Li–S 3.7 per nm² at 2.22–2.48 Å, Li–Mg 2.5 per nm² at 2.81 Å", "structure": {"cell_A": [[7.326, 0.0, 0.0], [0.0, 10.989, 0.0], [0.0, 0.0, 51.84]], "symbols": "Mg S Mg S Mg S Mg S Mg S Mg S Mg S Mg S Mg S Mg S Mg S Mg S Mg S Mg S Mg S Mg S Mg S Mg S Mg S Mg S Mg S Mg S Mg S Mg S Mg S Mg S Mg S Mg S Mg S Mg S Mg S Mg S Mg S Mg S Mg S Mg S Mg S Mg S Mg S Mg S Mg S Mg S O O O Li Li Ta Ta O O O O O O Li Li Ta Ta O O O O O O Li Li Ta Ta O O O O O O Li Li Ta Ta O O O O O O Li Li Ta Ta O O O O O O Li Li Ta Ta O O O O O O Li Li Ta Ta O O O O O O Li Li Ta Ta O O O O O O Li Li Ta Ta O O O O O O Li Li Ta Ta O O O O O O Li Li Ta Ta O O O O O O Li Li Ta Ta O O O O O O Li Li Ta Ta O O O O O O Li Li Ta Ta O O O O O O Li Li Ta Ta O O O O O O Li Li Ta Ta O O O", "substrate_atoms": 84, "positions_from_the_learned_potential_A": [[3.66, 3.66, 6.9], [1.83, 1.83, 6.72], [1.83, 1.83, 9.33], [7.33, 3.66, 9.41], [0.0, 0.0, 11.98], [1.83, 1.83, 11.98], [1.83, 1.83, 14.57], [3.66, 0.0, 14.57], [0.0, 0.0, 17.16], [1.83, 1.83, 17.16], [1.82, 1.83, 19.84], [7.32, 0.0, 19.76], [0.05, 10.89, 22.44], [1.81, 1.82, 22.45], [3.66, 7.32, 6.9], [1.83, 5.49, 6.72], [1.83, 5.49, 9.33], [7.33, 7.32, 9.41], [0.0, 3.66, 11.98], [1.83, 5.49, 11.98], [1.83, 5.49, 14.57], [3.66, 3.66, 14.57], [0.0, 3.66, 17.16], [1.83, 5.49, 17.16], [1.83, 5.47, 19.82], [0.01, 3.65, 19.79], [0.01, 3.72, 22.52], [1.84, 5.59, 22.41], [3.66, 10.99, 6.9], [1.83, 9.15, 6.72], [1.83, 9.16, 9.33], [7.33, 10.99, 9.41], [0.0, 7.33, 11.98], [1.83, 9.16, 11.98], [1.83, 9.16, 14.57], [3.66, 7.33, 14.57], [0.0, 7.33, 17.16], [1.83, 9.16, 17.16], [1.84, 9.2, 19.74], [0.01, 7.34, 19.63], [0.04, 7.34, 22.07], [1.84, 9.11, 22.25], [7.32, 3.66, 6.9], [5.49, 1.83, 6.72], [5.49, 1.83, 9.33], [3.66, 3.66, 9.41], [3.66, 0.0, 11.98], [5.49, 1.83, 11.98], [5.49, 1.83, 14.57], [7.33, 0.0, 14.57], [3.66, 0.0, 17.16], [5.49, 1.83, 17.16], [5.51, 1.82, 19.87], [3.68, 0.01, 19.77], [3.61, 10.95, 22.42], [5.53, 1.77, 22.49], [7.32, 7.32, 6.9], [5.49, 5.49, 6.72], [5.49, 5.49, 9.33], [3.66, 7.32, 9.41], [3.66, 3.66, 11.98], [5.49, 5.49, 11.98], [5.49, 5.49, 14.57], [7.33, 3.66, 14.57], [3.66, 3.66, 17.16], [5.49, 5.49, 17.16], [5.5, 5.47, 19.7], [3.66, 3.64, 19.79], [3.65, 3.67, 22.43], [5.51, 5.63, 22.16], [7.32, 10.99, 6.9], [5.49, 9.15, 6.72], [5.49, 9.16, 9.33], [3.66, 10.99, 9.41], [3.66, 7.33, 11.98], [5.49, 9.16, 11.98], [5.49, 9.16, 14.57], [7.33, 7.33, 14.57], [3.66, 7.33, 17.16], [5.49, 9.16, 17.16], [5.5, 9.19, 19.8], [3.66, 7.33, 19.64], [3.64, 7.34, 22.08], [5.51, 9.08, 22.42], [3.92, 2.62, 45.12], [7.14, 2.61, 44.87], [1.73, 6.02, 44.73], [1.48, 3.79, 44.25], [5.47, 3.68, 44.34], [3.43, 6.71, 44.11], [7.22, 6.52, 44.0], [5.35, 5.94, 44.16], [0.21, 4.61, 43.04], [2.71, 2.42, 42.84], [3.23, 5.28, 42.49], [0.04, 1.76, 42.3], [5.23, 3.33, 42.17], [5.52, 1.34, 41.25], [1.89, 1.26, 41.42], [7.08, 3.73, 41.46], [3.46, 3.75, 41.45], [1.56, 3.55, 40.79], [3.82, 1.89, 40.44], [6.48, 5.2, 40.41], [6.56, 2.46, 39.86], [3.81, 4.6, 39.79], [1.56, 6.24, 39.53], [1.84, 3.98, 38.82], [5.5, 3.99, 38.87], [3.42, 6.43, 38.86], [7.08, 6.43, 38.83], [5.22, 6.23, 38.16], [0.15, 4.61, 37.9], [2.88, 2.44, 37.81], [2.88, 5.19, 37.3], [0.15, 1.86, 37.21], [5.22, 3.49, 36.95], [5.5, 1.23, 36.25], [1.83, 1.24, 36.29], [7.08, 3.68, 36.28], [3.42, 3.69, 36.26], [1.56, 3.49, 35.59], [3.81, 1.86, 35.33], [6.54, 5.19, 35.24], [6.54, 2.45, 34.72], [3.81, 4.61, 34.64], [1.56, 6.24, 34.38], [1.84, 3.98, 33.67], [5.5, 3.99, 33.72], [3.42, 6.43, 33.71], [7.08, 6.43, 33.68], [5.22, 6.23, 33.01], [0.15, 4.61, 32.75], [2.88, 2.44, 32.66], [2.88, 5.19, 32.15], [0.15, 1.86, 32.06], [5.22, 3.49, 31.8], [5.5, 1.23, 31.1], [1.83, 1.24, 31.14], [7.08, 3.68, 31.13], [3.42, 3.69, 31.11], [1.56, 3.49, 30.44], [3.81, 1.83, 30.25], [6.64, 5.2, 30.03], [6.52, 2.47, 29.5], [3.76, 4.64, 29.48], [1.61, 6.3, 29.05], [1.87, 4.13, 28.67], [5.41, 4.04, 28.56], [3.5, 6.53, 28.5], [7.08, 6.47, 28.43], [5.28, 6.05, 27.89], [0.3, 4.63, 27.49], [3.09, 2.59, 27.72], [2.9, 5.41, 26.76], [0.05, 1.62, 26.82], [5.31, 3.43, 26.58], [5.5, 0.36, 24.47], [1.68, 1.05, 24.83], [7.23, 3.42, 26.14], [3.41, 3.75, 26.07], [1.78, 2.95, 25.53], [6.99, 4.15, 24.48], [3.94, 4.07, 24.35], [3.92, 8.11, 45.12], [7.14, 8.1, 44.87], [1.73, 0.53, 44.73], [1.48, 9.28, 44.25], [5.47, 9.17, 44.34], [3.43, 1.22, 44.11], [7.22, 1.03, 44.0], [5.35, 0.45, 44.16], [0.21, 10.1, 43.04], [2.71, 7.91, 42.84], [3.23, 10.78, 42.49], [0.04, 7.25, 42.3], [5.23, 8.83, 42.17], [5.52, 6.84, 41.25], [1.89, 6.76, 41.42], [7.08, 9.22, 41.46], [3.46, 9.24, 41.45], [1.56, 9.04, 40.79], [3.82, 7.38, 40.44], [6.48, 10.69, 40.41], [6.56, 7.95, 39.86], [3.81, 10.1, 39.79], [1.56, 0.74, 39.53], [1.84, 9.48, 38.82], [5.5, 9.48, 38.87], [3.42, 0.94, 38.86], [7.08, 0.94, 38.83], [5.22, 0.74, 38.16], [0.15, 10.1, 37.9], [2.88, 7.94, 37.81], [2.88, 10.69, 37.3], [0.15, 7.35, 37.21], [5.22, 8.98, 36.95], [5.5, 6.73, 36.25], [1.83, 6.73, 36.29], [7.08, 9.18, 36.28], [3.42, 9.18, 36.26], [1.56, 8.98, 35.59], [3.81, 7.36, 35.33], [6.54, 10.69, 35.24], [6.54, 7.94, 34.72], [3.81, 10.1, 34.64], [1.56, 0.74, 34.38], [1.84, 9.48, 33.67], [5.5, 9.48, 33.72], [3.42, 0.94, 33.71], [7.08, 0.94, 33.68], [5.22, 0.74, 33.01], [0.15, 10.1, 32.75], [2.88, 7.94, 32.66], [2.88, 10.69, 32.15], [0.15, 7.35, 32.06], [5.22, 8.98, 31.8], [5.5, 6.73, 31.1], [1.83, 6.73, 31.14], [7.08, 9.18, 31.13], [3.42, 9.18, 31.11], [1.56, 8.98, 30.44], [3.85, 7.37, 30.15], [6.53, 10.68, 30.08], [6.55, 7.96, 29.48], [3.77, 10.1, 29.5], [1.53, 0.74, 29.2], [1.91, 9.54, 28.57], [5.43, 9.53, 28.62], [3.43, 0.99, 28.61], [7.04, 0.93, 28.55], [5.19, 0.57, 27.94], [0.11, 10.02, 27.58], [3.27, 8.08, 27.47], [2.74, 10.75, 27.08], [0.12, 7.35, 26.76], [5.32, 9.07, 25.95], [5.46, 5.13, 24.33], [1.77, 6.78, 25.91], [7.24, 9.25, 25.94], [3.4, 9.54, 25.87], [1.8, 8.67, 25.34], [7.32, 10.63, 24.69], [3.62, 10.79, 24.51]], "relaxed_positions_A": [[3.66, 3.66, 6.9], [1.83, 1.83, 6.72], [1.83, 1.83, 9.33], [7.33, 3.66, 9.41], [0.0, 0.0, 11.98], [1.83, 1.83, 11.98], [1.83, 1.83, 14.57], [3.66, 0.0, 14.57], [0.0, 0.0, 17.16], [1.83, 1.83, 17.16], [1.82, 1.83, 19.82], [7.32, 0.0, 19.78], [0.05, 10.91, 22.4], [1.8, 1.83, 22.47], [3.66, 7.32, 6.9], [1.83, 5.49, 6.72], [1.83, 5.49, 9.33], [7.33, 7.32, 9.41], [0.0, 3.66, 11.98], [1.83, 5.49, 11.98], [1.83, 5.49, 14.57], [3.66, 3.66, 14.57], [0.0, 3.66, 17.16], [1.83, 5.49, 17.16], [1.83, 5.48, 19.8], [0.0, 3.66, 19.82], [0.0, 3.73, 22.52], [1.83, 5.61, 22.46], [3.66, 10.99, 6.9], [1.83, 9.15, 6.72], [1.83, 9.16, 9.33], [7.33, 10.99, 9.41], [0.0, 7.33, 11.98], [1.83, 9.16, 11.98], [1.83, 9.16, 14.57], [3.66, 7.33, 14.57], [0.0, 7.33, 17.16], [1.83, 9.16, 17.16], [1.84, 9.19, 19.73], [0.0, 7.34, 19.65], [0.03, 7.35, 22.09], [1.83, 9.12, 22.27], [7.32, 3.66, 6.9], [5.49, 1.83, 6.72], [5.49, 1.83, 9.33], [3.66, 3.66, 9.41], [3.66, 0.0, 11.98], [5.49, 1.83, 11.98], [5.49, 1.83, 14.57], [7.33, 0.0, 14.57], [3.66, 0.0, 17.16], [5.49, 1.83, 17.16], [5.5, 1.83, 19.85], [3.68, 0.01, 19.79], [3.59, 10.96, 22.41], [5.52, 1.77, 22.51], [7.32, 7.32, 6.9], [5.49, 5.49, 6.72], [5.49, 5.49, 9.33], [3.66, 7.32, 9.41], [3.66, 3.66, 11.98], [5.49, 5.49, 11.98], [5.49, 5.49, 14.57], [7.33, 3.66, 14.57], [3.66, 3.66, 17.16], [5.49, 5.49, 17.16], [5.5, 5.48, 19.7], [3.66, 3.65, 19.82], [3.64, 3.68, 22.44], [5.5, 5.64, 22.19], [7.32, 10.99, 6.9], [5.49, 9.15, 6.72], [5.49, 9.16, 9.33], [3.66, 10.99, 9.41], [3.66, 7.33, 11.98], [5.49, 9.16, 11.98], [5.49, 9.16, 14.57], [7.33, 7.33, 14.57], [3.66, 7.33, 17.16], [5.49, 9.16, 17.16], [5.49, 9.18, 19.78], [3.66, 7.34, 19.66], [3.63, 7.35, 22.1], [5.51, 9.09, 22.48], [3.92, 2.59, 45.13], [7.15, 2.58, 44.88], [1.73, 5.99, 44.74], [1.49, 3.76, 44.26], [5.47, 3.65, 44.35], [3.44, 6.69, 44.13], [7.22, 6.5, 44.01], [5.35, 5.91, 44.18], [0.22, 4.58, 43.06], [2.71, 2.39, 42.86], [3.23, 5.25, 42.5], [0.04, 1.73, 42.31], [5.24, 3.3, 42.18], [5.52, 1.31, 41.27], [1.89, 1.23, 41.44], [7.08, 3.7, 41.47], [3.46, 3.72, 41.46], [1.56, 3.52, 40.81], [3.82, 1.86, 40.46], [6.49, 5.17, 40.43], [6.56, 2.43, 39.88], [3.81, 4.57, 39.81], [1.56, 6.21, 39.54], [1.84, 3.95, 38.84], [5.5, 3.96, 38.89], [3.42, 6.4, 38.88], [7.08, 6.4, 38.85], [5.22, 6.2, 38.18], [0.15, 4.58, 37.92], [2.88, 2.41, 37.83], [2.88, 5.16, 37.32], [0.15, 1.83, 37.23], [5.22, 3.46, 36.97], [5.5, 1.2, 36.26], [1.84, 1.21, 36.31], [7.09, 3.66, 36.3], [3.42, 3.66, 36.27], [1.56, 3.46, 35.6], [3.81, 1.83, 35.34], [6.54, 5.16, 35.25], [6.54, 2.42, 34.74], [3.81, 4.58, 34.65], [1.56, 6.21, 34.39], [1.84, 3.95, 33.69], [5.5, 3.96, 33.73], [3.42, 6.4, 33.72], [7.08, 6.4, 33.7], [5.22, 6.2, 33.03], [0.15, 4.58, 32.77], [2.88, 2.41, 32.68], [2.88, 5.16, 32.16], [0.15, 1.83, 32.07], [5.22, 3.46, 31.82], [5.5, 1.2, 31.11], [1.84, 1.21, 31.16], [7.09, 3.66, 31.15], [3.42, 3.66, 31.12], [1.56, 3.46, 30.45], [3.8, 1.8, 30.28], [6.65, 5.17, 30.07], [6.52, 2.43, 29.54], [3.76, 4.61, 29.51], [1.62, 6.28, 29.08], [1.87, 4.12, 28.68], [5.42, 4.02, 28.58], [3.5, 6.53, 28.5], [7.1, 6.46, 28.44], [5.28, 6.03, 27.94], [0.28, 4.62, 27.52], [3.09, 2.59, 27.75], [2.9, 5.4, 26.79], [0.05, 1.61, 26.85], [5.31, 3.41, 26.61], [5.5, 0.31, 24.45], [1.69, 1.05, 24.82], [7.22, 3.41, 26.15], [3.42, 3.75, 26.08], [1.78, 2.94, 25.58], [6.98, 4.13, 24.5], [3.93, 4.06, 24.37], [3.92, 8.08, 45.13], [7.15, 8.07, 44.88], [1.73, 0.5, 44.74], [1.49, 9.25, 44.26], [5.47, 9.14, 44.35], [3.44, 1.19, 44.13], [7.22, 1.0, 44.01], [5.35, 0.42, 44.18], [0.22, 10.07, 43.06], [2.71, 7.88, 42.86], [3.23, 10.75, 42.5], [0.04, 7.22, 42.31], [5.24, 8.8, 42.18], [5.52, 6.81, 41.27], [1.89, 6.73, 41.44], [7.08, 9.19, 41.47], [3.46, 9.21, 41.46], [1.56, 9.01, 40.81], [3.82, 7.35, 40.46], [6.49, 10.66, 40.43], [6.56, 7.92, 39.88], [3.81, 10.07, 39.81], [1.56, 0.71, 39.54], [1.84, 9.45, 38.84], [5.5, 9.45, 38.89], [3.42, 0.91, 38.88], [7.08, 0.91, 38.85], [5.22, 0.71, 38.18], [0.15, 10.07, 37.92], [2.88, 7.91, 37.83], [2.88, 10.66, 37.32], [0.15, 7.32, 37.23], [5.22, 8.95, 36.97], [5.5, 6.7, 36.26], [1.84, 6.7, 36.31], [7.09, 9.15, 36.3], [3.42, 9.15, 36.27], [1.56, 8.95, 35.6], [3.81, 7.33, 35.34], [6.54, 10.66, 35.25], [6.54, 7.91, 34.74], [3.81, 10.07, 34.65], [1.56, 0.71, 34.39], [1.84, 9.45, 33.69], [5.5, 9.45, 33.73], [3.42, 0.91, 33.72], [7.08, 0.91, 33.7], [5.22, 0.71, 33.03], [0.15, 10.07, 32.77], [2.88, 7.91, 32.68], [2.88, 10.66, 32.16], [0.15, 7.32, 32.07], [5.22, 8.95, 31.82], [5.5, 6.7, 31.11], [1.84, 6.7, 31.16], [7.09, 9.15, 31.15], [3.42, 9.15, 31.12], [1.56, 8.95, 30.45], [3.83, 7.34, 30.18], [6.53, 10.65, 30.11], [6.55, 7.93, 29.52], [3.78, 10.08, 29.53], [1.54, 0.7, 29.23], [1.91, 9.52, 28.57], [5.43, 9.5, 28.62], [3.43, 0.97, 28.61], [7.05, 0.9, 28.56], [5.19, 0.54, 27.97], [0.1, 10.0, 27.6], [3.29, 8.09, 27.52], [2.76, 10.74, 27.1], [0.11, 7.33, 26.78], [5.31, 9.06, 25.95], [5.45, 5.11, 24.35], [1.73, 6.73, 25.86], [7.24, 9.25, 25.93], [3.4, 9.54, 25.87], [1.8, 8.64, 25.37], [7.34, 10.66, 24.74], [3.59, 10.79, 24.53]], "largest_force_eV_per_A": 0.032}, "notes_on_the_results": {"warnings": ["In the slab of LiTaO₃, the elements' potentials have shifted from the bulk's by amounts that differ by 0.29 eV, and their mean places its edges.", "LiTaO₃'s bare levels, and so the dipole, are those of its partly filled plane, and may be far from a real surface's. So may the line-up, where the crystals hardly bond.", "The joined cell has rearranged, moving an atom of Li in LiTaO₃ by 2.3 Å, and another search could end elsewhere."]}, "run_times": ["structure search with the learned potential PET-MAD and D3 (244 atoms): 937 s on 16 vCPUs (AMD EPYC).", "r²SCAN+rVV10 potentials and edges of a bulk crystal in our DFT code, 2 runs (2 to 10 atoms): 3 to 17 s each on 16 vCPUs (AMD EPYC, Intel Xeon).", "HSE06 band edges of a bulk crystal in our DFT code, 2 runs (2 to 10 atoms): 4 to 10 s each on 16 vCPUs (AMD EPYC).", "r²SCAN+rVV10 relaxation of a slab in our DFT code, 5 runs (84 to 244 atoms): 41 to 570 s each on 16 vCPUs (AMD EPYC, Intel Xeon).", "r²SCAN+rVV10 single point of a slab in our DFT code, 5 runs (84 to 244 atoms): 31 to 290 s each on 16 vCPUs (AMD EPYC, Intel Xeon)."]}